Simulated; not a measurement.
{"property": "local vibrational modes of a defect", "host": "wurtzite GaN", "formula": "GaN", "defect": "Be on a site of Ga paired with an interstitial Be", "symbol": "Be_Ga–Be_i", "charge": "+1", "space_group_of_the_host": "P6_3mc", "series": ["Local modes of Be on a site of Ga paired with another defect, in wurtzite GaN", "Local modes of Be_Ga–Be_i in wurtzite GaN, by charge", "Local modes of Be_Ga–Be_i(+1) across hosts"], "method": "Every value is calculated by DFT, and not measured, in the plane-wave PAW program VASP 6.6.1, and is in the meta-GGA r²SCAN unless it's under another method's name. The cell has 72 sites, on the lattice of r²SCAN in our DFT code, with one mean-value k-point, a cutoff of 500 eV and the PAW files Be, Ga_d_GW and N_GW_new. Its charge has a uniform background, and its forces no correction for that. Each run began with a rough one in PBEsol, from neutral atoms, whose mismatch in charge can set off a BRMIX warning there. The form and spin that it starts from were the lowest at this charge in HSE06, in a search of many sites, shapes and spins in our DFT code, on an earlier build, in which this charge is stable for some Fermi levels. That leaves out states whose carrier spreads into the host's bands. Such a search misses a lower form in about 4% of cases. r²SCAN relaxed that start, and moved each light atom (Be#2 and Be#1) by ±0.02 Å along three axes. The other force constants began as the perfect supercell's in r²SCAN, with guessed springs for new bonds. Those that a local mode needs were then calculated, by further moves along it, until at least 95% of it lay along calculated moves. That analysis is by our own code. To compare methods, the screened hybrid HSE06 and the GGAs PBEsol and RPBE were each set to relax the defect in that cell, and to move it there along the highest of those modes, up to three (only the highest of a degenerate set), allowing for a small change in their shape. All keep that one lattice. Each method's own would change its values. There is no dispersion term, spin–orbit coupling, temperature or zero-point expansion of the lattice.", "lab_check": "For modes of heavier atoms, r²SCAN passed a check against 45 measured lines in semiconductors, with none in an oxide. It found no mode for one. Its harmonic values of the rest were 2.0% off on average and 9% at worst, and its changes between defects in one host were 8% off, with the right sign in 269 of the 270 that were over 3%. HSE06 was about 2% off, and PBEsol and RPBE 3 to 4% too low. Over both H and heavier atoms, 45 isotope shifts were 4.6% off. Most of the measured lines were read in abstracts, reviews and tables, and no mode in a gap of the host's bands was among them.", "known_error": "In 95 defects in oxides, nitrides and other crystals with wide gaps, a cell of about twice this size changed local modes by 0.5% on average and 2.6% at most, but for one that relaxed otherwise. A 2×2×2 k-mesh changed those of about 120 defects by 0.2% on average and 3% at most. Harder PAW files at 950 eV changed 115 defects' modes by 0.5% on average and 7% at most. Moving every atom changed three defects' by at most 0.2%. A mode near a band's edge can count as local in one cell and not in another, and one can be missed if it's weakly localised, above all in a gap, or if it lies mostly on a displaced neighbour. Under 1,000 cm⁻¹ HSE06's values, which come from its forces, are now and then rough. ", "definitions": "A local mode here lies outside the perfect crystal's phonon bands (over 1% above their top, or in a gap and 2.5% clear of them), and has at least 30% of its kinetic energy on the light atoms and their neighbours. The defect's other atoms may have modes of their own, which are given apart, and only where they were calculated and lie over 2% above the bands. The point group is that of the atoms within about 3 Å of the defect, to 0.05 Å. Modes that it makes degenerate are given as one, at their mean, since the cell's shape and its k-points can split them, and can lower the point group too. Wavenumbers are harmonic unless they're called anharmonic, and are for each element's commonest isotope. Whether a mode shows in infrared absorption or Raman scattering isn't calculated. A light atom's force constants and own wavenumbers are with every other atom held, along its three principal axes, and aren't lines of a spectrum. Its quartiles are those of the wavenumbers among which its kinetic energy along that axis is shared once all atoms move. Inside the host's bands these are rough, since they rest mostly on the perfect crystal's force constants, and are no sharp lines. A small v is a vacancy.", "structure_in_r²SCAN": {"shape": "One Be lies between the sites, with 4 N at 1.68 to 1.86 Å, 1 Be at 1.90 Å and 3 Ga at 2.31 to 2.41 Å. One Be lies 0.68 Å from a 4-fold site of Ga, with 3 N at 1.59 to 1.77 Å and 1 Be at 1.90 Å. Those two atoms are 1.90 Å apart.", "point_group": "Cs", "atoms_Å": {"Be#1": "0.000 0.000 0.000", "Be#2": "0.004 -0.681 1.775", "N#3": "0.007 -0.269 3.308", "N#4": "0.002 1.585 0.543", "N#5": "1.381 -1.016 0.718", "N#6": "-1.375 -1.014 0.717", "N#7": "0.003 -0.163 -1.780", "Ga#8": "0.000 1.834 -1.406", "Ga#9": "-1.647 -1.170 -1.311", "Ga#10": "1.656 -1.166 -1.309"}, "largest_force_left_eV/Å": 0.009}, "electrons_in_r²SCAN": {"net_spin_μB": 0, "least_gap_within_one_spin_at_the_k_point_eV": 3.58, "energies_of_other_net_spins_above_it_unrelaxed_eV": {"2 μB": 3.53}}, "top_of_the_host's_phonon_bands_in_r²SCAN": "742 cm⁻¹, from the force constants of a perfect cell of 156 sites. Those lack the long-range field of the longest longitudinal optical waves, which may lie higher, or in a gap. Without that field a gap among the optical bands can also close, and a mode in it then isn't listed.", "local_modes": [{"r²SCAN_wavenumber_cm⁻¹": 1063, "degeneracy": 1, "lies": "43% above the host's phonon bands", "motion": "It's shared by Be#1 and Be#2.", "shares_of_its_kinetic_energy": {"Be#2": 0.66, "N#3": 0.18, "Be#1": 0.15}, "moves_for_a_longest_of_1": {"Be#1": "0.00 -0.19 0.43", "Be#2": "0.00 -0.05 -1.00", "N#3": "0.00 0.13 0.40"}, "changes_of_bonds_with_those_moves": {"Be#2–N#3": 1.39, "Be#2–N#5": -0.61, "Be#2–N#6": -0.61, "Be#1–Be#2": -1.39, "Be#1–N#7": 0.46, "Be#1–N#6": -0.23, "Be#1–N#5": -0.23, "Be#1–Ga#8": 0.42, "Be#1–Ga#9": 0.14, "Be#1–Ga#10": 0.14}, "direction_of_Be#2's_move": "3° from the c axis", "isotopes_in_r²SCAN": [{"change": "¹⁵N in place of ¹⁴N at N#3", "wavenumber_cm⁻¹": 1057, "shift_cm⁻¹": -6.1}], "by_method_cm⁻¹": {"r²SCAN": 1063, "HSE06": 1063, "PBEsol": 1050, "RPBE": 1081}, "methods'_range_as_%_of_their_mean": 2.9}, {"r²SCAN_wavenumber_cm⁻¹": 812, "degeneracy": 1, "lies": "9% above the host's phonon bands", "shares_of_its_kinetic_energy": {"Be#1": 0.41, "N#4": 0.35, "Be#2": 0.04, "N#3": 0.03}, "moves_for_a_longest_of_1": {"Be#1": "0.00 -0.67 -0.74", "Be#2": "0.00 -0.33 0.00", "N#3": "0.00 0.17 0.13", "N#4": "0.00 0.56 0.47", "N#5": "0.08 0.08 0.08", "N#6": "-0.08 0.07 0.08"}, "changes_of_bonds_with_those_moves": {"Be#2–N#3": 0.26, "Be#1–Be#2": 0.57, "Be#1–N#4": 1.56, "Be#1–N#7": -0.79, "Be#1–Ga#9": -0.77, "Be#1–Ga#10": -0.76}, "direction_of_Be#1's_move": "42° from the c axis", "isotopes_in_r²SCAN": [{"change": "¹⁵N in place of ¹⁴N at N#4", "wavenumber_cm⁻¹": 803, "shift_cm⁻¹": -8.6}], "by_method_cm⁻¹": {"r²SCAN": 812, "HSE06": 817, "PBEsol": 795, "RPBE": 812}, "methods'_range_as_%_of_their_mean": 2.7}, {"r²SCAN_wavenumber_cm⁻¹": 763, "degeneracy": 1, "lies": "3% above the host's phonon bands, but so near them that the longest longitudinal optical waves, which the cell lacks, may reach it", "shares_of_its_kinetic_energy": {"Be#1": 0.42, "N#3": 0.23, "N#4": 0.1, "Be#2": 0.06, "N#7": 0.02}, "moves_for_a_longest_of_1": {"Be#1": "0.00 -0.65 0.76", "Be#2": "0.00 0.38 0.10", "N#3": "0.00 -0.31 -0.50", "N#4": "0.00 0.39 0.08", "N#5": "0.13 -0.03 -0.02", "N#6": "-0.13 -0.03 -0.02", "N#7": "0.00 0.05 -0.17", "Ga#8": "0.00 0.04 -0.03"}, "changes_of_bonds_with_those_moves": {"Be#2–N#3": -0.76, "Be#2–N#5": 0.25, "Be#2–N#6": 0.24, "Be#1–Be#2": -0.99, "Be#1–N#4": 0.76, "Be#1–N#7": 0.86, "Be#1–N#6": -0.55, "Be#1–N#5": -0.54, "Be#1–Ga#8": 1.03, "Be#1–Ga#9": 0.1, "Be#1–Ga#10": 0.11}, "direction_of_Be#1's_move": "41° from the c axis", "isotopes_in_r²SCAN": [{"change": "¹⁵N in place of ¹⁴N at N#3", "wavenumber_cm⁻¹": 757, "shift_cm⁻¹": -5.5}], "by_method_cm⁻¹": {"r²SCAN": 763, "HSE06": 766, "PBEsol": 747, "RPBE": 759}, "methods'_range_as_%_of_their_mean": 2.5}, {"r²SCAN_wavenumber_cm⁻¹": 510, "degeneracy": 1, "lies": "in the gap between the host's phonon bands, from 342 to 538 cm⁻¹", "motion": "It's mostly a motion of other atoms, with under a tenth of its kinetic energy on Be#2 and Be#1.", "shares_of_its_kinetic_energy": {"N#5": 0.36, "N#6": 0.35, "N#7": 0.1}, "moves_for_a_longest_of_1": {"Be#2": "0.07 -0.01 -0.02", "N#3": "0.13 -0.02 -0.01", "N#4": "-0.18 -0.02 0.05", "N#5": "-0.08 0.51 -0.86", "N#6": "-0.11 -0.49 0.84", "N#7": "-0.54 0.01 0.03", "Ga#9": "0.03 0.01 -0.05", "Ga#10": "0.03 -0.02 0.05"}, "changes_of_bonds_with_those_moves": {"Be#2–N#5": 0.28, "Be#2–N#6": -0.28, "Be#1–N#6": 0.66, "Be#1–N#5": -0.63}}, {"r²SCAN_wavenumber_cm⁻¹": 507, "degeneracy": 1, "lies": "in the gap between the host's phonon bands, from 342 to 538 cm⁻¹", "motion": "It's mostly a motion of other atoms, with under a tenth of its kinetic energy on Be#2 and Be#1.", "shares_of_its_kinetic_energy": {"N#5": 0.37, "N#6": 0.36, "Be#2": 0.09, "N#4": 0.03, "N#7": 0.02}, "moves_for_a_longest_of_1": {"Be#1": "0.04 0.04 0.03", "Be#2": "0.62 -0.01 0.01", "N#4": "-0.27 0.00 0.05", "N#5": "-0.11 0.87 0.47", "N#6": "-0.13 -0.84 -0.51", "N#7": "0.25 0.03 0.03"}, "changes_of_bonds_with_those_moves": {"Be#2–N#5": -1.02, "Be#2–N#6": 1.05, "Be#1–N#6": 0.4, "Be#1–N#5": -0.4}}, {"r²SCAN_wavenumber_cm⁻¹": 499, "degeneracy": 1, "lies": "in the gap between the host's phonon bands, from 342 to 538 cm⁻¹", "shares_of_its_kinetic_energy": {"N#7": 0.48, "N#4": 0.14, "Be#1": 0.09, "N#5": 0.03, "Be#2": 0.03, "N#6": 0.02}, "moves_for_a_longest_of_1": {"Be#1": "-0.01 -0.54 -0.02", "Be#2": "0.03 -0.16 0.24", "N#3": "0.00 0.01 0.16", "N#4": "-0.02 -0.15 -0.53", "N#5": "-0.23 0.11 0.02", "N#6": "0.20 0.02 0.04", "N#7": "-0.01 -0.53 -0.85", "Ga#8": "0.00 0.06 0.05", "Ga#9": "0.01 0.03 0.04"}, "changes_of_bonds_with_those_moves": {"Be#2–N#5": -0.12, "Be#1–Be#2": 0.11, "Be#1–N#4": 0.2, "Be#1–N#7": 0.83, "Be#1–N#6": -0.45, "Be#1–N#5": -0.5, "Be#1–Ga#8": 0.44, "Be#1–Ga#9": -0.32, "Be#1–Ga#10": -0.3}, "isotopes_in_r²SCAN": [{"change": "¹⁵N in place of ¹⁴N at N#7", "wavenumber_cm⁻¹": 490, "shift_cm⁻¹": -8.7}]}, {"r²SCAN_wavenumber_cm⁻¹": 466, "degeneracy": 1, "lies": "in the gap between the host's phonon bands, from 342 to 538 cm⁻¹", "shares_of_its_kinetic_energy": {"Be#1": 0.24, "N#6": 0.22, "N#5": 0.21, "Be#2": 0.09, "N#4": 0.03, "Ga#9": 0.03, "Ga#10": 0.03}, "moves_for_a_longest_of_1": {"Be#1": "1.00 0.02 0.00", "Be#2": "0.60 0.02 0.00", "N#3": "0.12 0.00 0.01", "N#4": "0.30 0.03 -0.02", "N#5": "0.74 0.08 -0.11", "N#6": "0.76 -0.02 0.10", "N#7": "0.09 0.00 -0.02", "Ga#9": "-0.09 -0.04 -0.09", "Ga#10": "-0.08 0.04 0.08"}, "changes_of_bonds_with_those_moves": {"Be#2–N#5": 0.16, "Be#2–N#6": -0.18, "Be#1–N#6": 0.24, "Be#1–N#5": -0.27, "Be#1–Ga#9": 0.82, "Be#1–Ga#10": -0.8}, "direction_of_Be#1's_move": "90° from the c axis"}, {"r²SCAN_wavenumber_cm⁻¹": 451, "degeneracy": 1, "lies": "in the gap between the host's phonon bands, from 342 to 538 cm⁻¹", "shares_of_its_kinetic_energy": {"N#4": 0.26, "N#5": 0.19, "N#6": 0.18, "Be#1": 0.07, "Ga#8": 0.07, "Be#2": 0.06}, "moves_for_a_longest_of_1": {"Be#1": "0.05 -0.67 0.05", "Be#2": "0.01 -0.57 0.12", "N#3": "0.00 -0.09 0.01", "N#4": "0.00 -0.93 0.37", "N#5": "0.16 -0.83 0.10", "N#6": "-0.09 -0.84 0.07", "N#7": "0.01 -0.02 0.15", "Ga#8": "0.00 0.13 -0.20", "Ga#9": "0.03 0.05 0.02", "Ga#10": "-0.04 0.05 0.03"}, "changes_of_bonds_with_those_moves": {"Be#2–N#5": 0.18, "Be#2–N#6": 0.16, "Be#1–N#4": -0.14, "Be#1–N#7": -0.17, "Be#1–N#6": 0.21, "Be#1–N#5": 0.19, "Be#1–Ga#8": 0.78, "Be#1–Ga#9": -0.32, "Be#1–Ga#10": -0.4}}, {"r²SCAN_wavenumber_cm⁻¹": 419, "degeneracy": 1, "lies": "in the gap between the host's phonon bands, from 342 to 538 cm⁻¹", "shares_of_its_kinetic_energy": {"N#3": 0.18, "N#6": 0.15, "Be#2": 0.15, "N#5": 0.14, "Be#1": 0.06, "N#7": 0.05, "Ga#8": 0.03, "Ga#9": 0.03, "Ga#10": 0.03}, "moves_for_a_longest_of_1": {"Be#1": "0.00 -0.24 0.60", "Be#2": "0.01 0.46 0.89", "N#3": "0.01 0.17 0.87", "N#4": "0.00 0.06 0.08", "N#5": "-0.12 0.13 0.78", "N#6": "0.11 0.15 0.79", "N#7": "0.00 -0.13 0.45", "Ga#8": "0.00 0.13 -0.10", "Ga#9": "-0.08 -0.05 -0.12", "Ga#10": "0.08 -0.05 -0.12"}, "changes_of_bonds_with_those_moves": {"Be#1–N#4": 0.12, "Be#1–N#7": 0.14, "Be#1–N#6": -0.22, "Be#1–N#5": -0.23, "Be#1–Ga#8": 0.72, "Be#1–Ga#9": 0.35, "Be#1–Ga#10": 0.35}}, {"r²SCAN_wavenumber_cm⁻¹": 371, "degeneracy": 1, "lies": "in the gap between the host's phonon bands, from 342 to 538 cm⁻¹", "motion": "It's shared by Be#1 and Be#2.", "shares_of_its_kinetic_energy": {"Be#1": 0.34, "Be#2": 0.29, "Ga#10": 0.05, "N#5": 0.04, "Ga#9": 0.04, "N#6": 0.04}, "moves_for_a_longest_of_1": {"Be#1": "-1.00 0.01 0.01", "Be#2": "0.92 -0.02 0.00", "N#3": "0.05 0.00 0.00", "N#4": "-0.08 0.01 0.00", "N#5": "0.23 -0.15 -0.08", "N#6": "0.22 0.14 0.08", "Ga#8": "-0.07 0.00 0.00", "Ga#9": "0.06 0.09 0.06", "Ga#10": "0.07 -0.09 -0.07"}, "changes_of_bonds_with_those_moves": {"Be#2–N#5": -0.47, "Be#2–N#6": 0.47, "Be#1–N#6": -0.95, "Be#1–N#5": 0.97, "Be#1–Ga#9": -0.8, "Be#1–Ga#10": 0.82}, "direction_of_Be#1's_move": "90° from the c axis"}], "light_atoms_in_r²SCAN": [{"atom": "Be#2", "neighbours_Å": {"N#3": 1.587, "N#5": 1.768, "N#6": 1.77, "Be#1": 1.901}, "principal_axes": [{"axis": "0.00 0.06 1.00", "force_constant_eV/Å²": 27.3, "own_wavenumber_cm⁻¹": 908, "quartiles_cm⁻¹": [590, 1060, 1060]}, {"axis": "1.00 -0.01 0.00", "force_constant_eV/Å²": 8.12, "own_wavenumber_cm⁻¹": 495, "quartiles_cm⁻¹": [370, 470, 570]}, {"axis": "0.01 1.00 -0.06", "force_constant_eV/Å²": 5.76, "own_wavenumber_cm⁻¹": 417, "quartiles_cm⁻¹": [260, 330, 450]}]}, {"atom": "Be#1", "neighbours_Å": {"N#4": 1.675, "N#7": 1.787, "N#6": 1.853, "N#5": 1.859, "Be#2": 1.901, "Ga#8": 2.311, "Ga#9": 2.409, "Ga#10": 2.412}, "principal_axes": [{"axis": "0.00 -0.32 0.95", "force_constant_eV/Å²": 17.8, "own_wavenumber_cm⁻¹": 732, "quartiles_cm⁻¹": [580, 760, 760]}, {"axis": "0.01 0.95 0.32", "force_constant_eV/Å²": 13.8, "own_wavenumber_cm⁻¹": 646, "quartiles_cm⁻¹": [500, 630, 810]}, {"axis": "1.00 -0.01 0.00", "force_constant_eV/Å²": 6.57, "own_wavenumber_cm⁻¹": 445, "quartiles_cm⁻¹": [370, 370, 470]}]}], "bonds_by_method_Å": {"Be#2–N#3": {"r²SCAN": 1.587, "HSE06": 1.593, "PBEsol": 1.597, "RPBE": 1.589}, "Be#1–N#4": {"r²SCAN": 1.675, "HSE06": 1.681, "PBEsol": 1.69, "RPBE": 1.685}}, "host_crystal": {"primitive_cell_Å": ["3.1839 0.0000 0.0000", "-1.5920 2.7574 0.0000", "0.0000 0.0000 5.1846"], "supercell_matrices": {"72 sites": [[-2, 1, 1], [2, -1, 1], [3, 3, 1]]}}, "run_times": ["r²SCAN relaxation, force constants and local modes, in VASP, in the small cell (73 atoms): 10,813 s on 16 vCPUs (Intel Xeon).", "HSE06 relaxation and displacements, in VASP, in the small cell (73 atoms): 1,844 s on 32 vCPUs (Intel Xeon).", "PBEsol relaxation and displacements, in VASP, in the small cell (73 atoms): 629 s on 16 vCPUs (AMD EPYC).", "RPBE relaxation and displacements, in VASP, in the small cell (73 atoms): 569 s on 16 vCPUs (AMD EPYC).", "r²SCAN single point at another spin, in VASP, in the small cell (73 atoms): 215 s on 16 vCPUs (AMD EPYC)."]}